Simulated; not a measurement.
{"formula": "CaPt2AlSn", "space_group": "P4/nmm", "property": "Bader charges", "method": {"name": "r²SCAN, with Bader's analysis of the density", "program": "our DFT code", "known_error": "In our tests on over 100 crystals, our DFT code's and VASP's mean charges of an element differed by 0.01 e in the median, and by about 0.3 e at most, in perchlorates, where our DFT code's match a calculation with all the electrons."}, "notes": ["Sites are numbered by element in the order of the structure's list, and are given only where an element's atoms differ by 0.05 e or more.", "A Bader charge is not an oxidation state: in a salt it's usually smaller, and in an alloy it also counts how the atoms share the space.", "Our own script averages the atoms' charges, and gives any maximum of the density on a bond between two like atoms of a non-metal or metalloid to those atoms.", "Electrons between the atoms, as in an electride, count as an atom's unless the density has a maximum there.", "The values leave out spin–orbit coupling."], "structure": {"origin_choice": 2, "cell": {"a": 4.233, "c": 11.31}, "sites": [["Ca", "2c", 0.25, 0.25, 0.2642], ["Pt", "2a", 0.75, 0.25, 0], ["Pt", "2c", 0.25, 0.25, 0.6225], ["Al", "2b", 0.75, 0.25, 0.5], ["Sn", "2c", 0.25, 0.25, 0.8575]], "relaxed_in": "r²SCAN", "starting_structure": "a guess, made by putting other elements into a known structure and scaling its cell"}, "values": {"mean_charges_e": {"Ca": 1.44, "Pt": -1.88, "Al": 1.89, "Sn": 0.43}, "charges_of_unlike_sites_e": {"Pt1": -0.88, "Pt2": -2.87}, "mean_basin_volumes_Å3": {"Ca": 14.0, "Pt": 29.3, "Al": 7.3, "Sn": 21.3}}, "ground_state": {"method": "r²SCAN", "program": "our DFT code", "energy_above_hull_meV_per_atom": 118, "magnetic_order": "none"}, "run_times": {"this_property": ["Our DFT code, r²SCAN single point with Bader charges (10 atoms, 432 k-points): 31 s on 4 vCPUs (AMD EPYC)."]}}